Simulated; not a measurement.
{"formula": "NiGeS3", "space_group": "C2/m", "property": "Bader charges", "method": {"name": "r²SCAN+rVV10, with Bader's analysis of the density", "program": "our DFT code", "known_error": "In our tests on over 100 crystals, our DFT code's and VASP's mean charges of an element differed by 0.01 e in the median, and by about 0.3 e at most, in perchlorates, where our DFT code's match a calculation with all the electrons."}, "notes": ["Sites are numbered by element in the order of the structure's list, and are given only where an element's atoms differ by 0.05 e or more.", "A Bader charge is not an oxidation state: in a salt it's usually smaller, and in an alloy it also counts how the atoms share the space.", "Our own script averages the atoms' charges, and gives any maximum of the density on a bond between two like atoms of a non-metal or metalloid to those atoms."], "caution": "The crystal's structure or ground state is in some doubt; see the notes after the results.", "values": {"mean_charges_e": {"Ni": 0.57, "Ge": 1.37, "S": -0.65}, "charges_of_unlike_sites_e": {"S1": -0.71, "S2": -0.63, "S3": -0.61}, "mean_basin_volumes_Å3": {"Ni": 12.9, "Ge": 12.6, "S": 25.2}}, "structure": {"cell": {"a": 14.129, "b": 3.339, "c": 8.877, "beta": 105.19}, "sites": [["Ni", "4i", 0.1152, 0, 0.4666], ["Ge", "4i", 0.4143, 0, 0.2013], ["S", "4i", 0.1293, 0, 0.9648], ["S", "4i", 0.3234, 0, 0.3742], ["S", "4i", 0.4225, 0, 0.6997]], "relaxed_in": "r²SCAN+rVV10", "starting_structure": "a guess, made by putting other elements into another crystal's structure, and relaxing or resizing it with learned potentials"}, "ground_state": {"method": "r²SCAN+rVV10", "program": "our DFT code", "energy_above_hull_meV_per_atom": 32, "magnetic_order": "none"}, "notes_on_the_results": {"notes": ["The remaining notes are on the crystal's structure and ground state.", "At its size, the gap in r²SCAN+rVV10 is typically 20 to 40% too narrow, by our tests, and can be under half the real one."]}, "run_times": {"this_property": ["Our DFT code, r²SCAN+rVV10 single point with Bader charges (10 atoms, 240 k-points): 11 s on 16 vCPUs (AMD EPYC)."]}}